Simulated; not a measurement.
{"formula": "LaSe2", "space_group": "P4bm", "property": "effective masses", "method": {"name": "r²SCAN+rVV10 without spin–orbit coupling or phonons, as the bare bands' conductivity masses, averaged over each edge's carriers at 300 K", "program": "The DFT code and BoltzTraP2 26.3.1", "known_error": "In our tests against HSE06 with spin–orbit coupling, r²SCAN's mean masses were 8% off for the electrons of 12 semiconductors and 13% off for the holes of nine, which were mostly too light."}, "notes": ["A carrier's mass is the harmonic mean over directions.", "The distance to the next band is the least at one k-point, among the states within 0.1 eV of the edge.", "Coordinates of k are in the reciprocal axes of the conventional cell."], "caution": "The crystal's structure or ground state is in some doubt; see the notes after the results.", "values": {"electron_mass_mₑ": 0.41, "electron_masses_by_direction_mₑ": {"in the ab plane": 0.35, "along c": 0.6}, "electron_density_of_states_mass_mₑ": 0.41, "effective_density_of_conduction_states_at_300_K_per_cm3": 6.5e+18, "conduction_bottom_at": "Γ", "distance_to_the_next_conduction_band_eV": 0.88, "hole_mass_mₑ": 0.29, "hole_masses_by_direction_mₑ": {"in the ab plane": 0.19, "along c": 23}, "hole_density_of_states_mass_mₑ": 3.7, "effective_density_of_valence_states_at_300_K_per_cm3": 1.8e+20, "valence_top_at": "near k = (0.28, 0.28, 0.45)", "distance_to_the_next_valence_band_eV": 0.0}, "structure": {"cell": {"a": 8.51, "c": 8.592}, "sites": [["La", "2a", 0, 0, 0], ["La", "2b", 0.5, 0, 0.0032], ["La", "4c", 0.2375, 0.7375, 0.5545], ["Se", "2a", 0, 0, 0.6401], ["Se", "2b", 0.5, 0, 0.6455], ["Se", "4c", 0.2466, 0.7466, 0.9117], ["Se", "8d", 0.0379, 0.2535, 0.2759]], "relaxed_in": "r²SCAN+rVV10", "starting_structure": "a guess, made by putting other elements into another crystal's structure, and relaxing or resizing it with learned potentials"}, "ground_state": {"method": "r²SCAN+rVV10", "program": "dft", "energy_above_hull_meV_per_atom": 0, "magnetic_order": "none"}, "notes_on_the_results": {"notes": ["The remaining notes are on the crystal's structure and ground state.", "In r²SCAN+rVV10, a gap as narrow as this crystal's is often half the real one, or less."]}, "run_times": {"this_property": ["r²SCAN+rVV10 single point with band energies, 6 runs (24 atoms, 36 k-points): from 14 s (bands at 18 k-points) to 4.3 min (bands at 230 k-points) on 16 vCPUs, summing to 17 min.", "r²SCAN+rVV10 single point with band energies (24 atoms, 36 k-points, bands at 1 k-point): 46 s on 4 vCPUs (Intel Xeon).", "BoltzTraP2, band interpolation and Boltzmann transport (24 atoms, 3 bands, 600 irreducible k-points): 10 s on 4 vCPUs (AMD EPYC).", "Together these used 4.5 vCPU-hours."]}}